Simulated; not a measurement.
{"formula": "FrTaCl6", "space_group": "C2/c", "property": "effective masses", "method": {"name": "r²SCAN+rVV10 without spin–orbit coupling or phonons, as the bare bands' conductivity masses, averaged over each edge's carriers at 300 K", "program": "The DFT code and BoltzTraP2 26.3.1"}, "notes": ["A carrier's mass is the harmonic mean over directions.", "The distance to the next band is the least at one k-point, among the states within 0.1 eV of the edge.", "Spin–orbit coupling on its heavy atoms can change the masses markedly.", "Coordinates of k are in the reciprocal axes of the conventional cell.", "The remaining notes are on the crystal's structure and ground state.", "Nearly all the compounds of Fr from which the hull is built are copies of like elements' compounds, so a missing competing phase is likelier than usual.", "The gap of a halide in r²SCAN+rVV10 is typically 25 to 35% too narrow, by our tests."], "caution": "Some of these results are doubtful; see the notes after them.", "values": {"electron_mass_mₑ": 4.0, "electron_masses_by_direction_mₑ": {"at 3° from the normal to the ab plane": 3.5, "along b": 3.9, "at 3° from a": 4.8}, "electron_density_of_states_mass_mₑ": 4.7, "effective_density_of_conduction_states_at_300_K_per_cm3": 2.6e+20, "conduction_bottom_at": "zone-boundary point k = (0.5, 0.5, −0.5)", "distance_to_the_next_conduction_band_eV": 0.0, "hole_mass_mₑ": 8.4, "hole_masses_by_direction_mₑ": {"at 18° from the normal to the ab plane": 5.1, "along b": 12, "at 18° from a": 13}, "hole_density_of_states_mass_mₑ": 11, "effective_density_of_valence_states_at_300_K_per_cm3": 9.6e+20, "valence_top_at": "near k = (0.25, 0.03, −0.17)", "distance_to_the_next_valence_band_eV": 0.0}, "structure": {"cell": {"a": 12.214, "b": 6.292, "c": 12.313, "beta": 101.53}, "sites": [["Fr", "4e", 0, 0.1122, 0.25], ["Ta", "4c", 0.25, 0.25, 0], ["Cl", "8f", 0.0806, 0.3887, 0.8983], ["Cl", "8f", 0.1541, 0.0563, 0.5396], ["Cl", "8f", 0.2155, 0.4163, 0.1617]], "relaxed_in": "r²SCAN+rVV10", "starting_structure": "a guess, made by putting other elements into another crystal's structure, with its cell estimated from like compounds, by learned potentials and a fit to DFT's volumes"}, "ground_state": {"method": "r²SCAN+rVV10", "program": "dft", "energy_above_hull_meV_per_atom": 0, "magnetic_order": "none"}, "notes_on_the_results": {"on_the_method": {"known_error": "We have no test on bands as narrow as its electrons' and holes', whose masses depend strongly on the functional, and whose real carriers often hop as small polarons."}}, "run_times": {"this_property": ["r²SCAN+rVV10 single point with band energies, 5 runs (16 atoms, 24 k-points): from 17 s (bands at 43 k-points) to 71 s (bands at 320 k-points) on 16 vCPUs, summing to 3.4 min.", "r²SCAN+rVV10 single point with band energies (16 atoms, 24 k-points, bands at 1 k-point): 1.7 min on 4 vCPUs (Intel Xeon).", "BoltzTraP2, band interpolation and Boltzmann transport (16 atoms, 17 bands, 541 irreducible k-points): 8 s on 4 vCPUs (AMD EPYC).", "Together these used 62 vCPU-minutes."]}}